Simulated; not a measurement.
{"material": "amorphous Sb₁₈Si₁₇Se₃₃.₁S₃₁.₉", "family": "chalcogenide glasses", "design": {"Ge": 0, "As": 0, "Sb": 18, "Si": 17, "Ga": 0, "chalcogens": {"Se": 51, "S": 49}}, "nominal_atomic_percent": {"Sb": 18, "Si": 17, "Se": 33.15, "S": 31.85}, "method": "One small cell of this glass. Two learned potentials were used, both NEPs fitted to r²SCAN-D3. The second is the first, fitted further with 1,739 structures of Sb with S, Se or Te. The second quenched this cell from the melt, at the density of its own larger glasses. The first's quench, which is also among the runs, only gave the glass's own record its density. r²SCAN-D3 in the DFT code relaxed the atoms without spin, with the volume held, and HSE06 was run on the result. A gap lies between a cell's highest filled and lowest empty levels at Γ. The gap without tail states leaves about four orbitals per hundred atoms out of each band. The formation energy is from the elements' crystals, with no correction. The quench is many orders of magnitude faster than any real melt's, and the glass has no hydrogen or pores, so a deposited film may be denser or lighter. This composition may crystallise or unmix when it is really melted. The potentials' structures are approximate, which can leave the gaps a little too narrow, and the second's haven't been compared with measurements. No glass with Sb and without Ge was compared with measurements.", "check_against_measurements": "None of these values has been checked against measurements.", "atoms_in_the_cell": {"S": 25, "Sb": 14, "Se": 26, "Si": 13}, "shows_crystalline_order": false, "formation_energy_ev_per_atom": -0.384, "r2scan_gap_ev": null, "r2scan_gap_without_tail_states_ev": 2.269, "hse06_gap_ev": null, "hse06_gap_without_tail_states_ev": 2.785, "relaxation": {"converged": true, "largest_force_left_ev_per_angstrom": 0.042}, "structure_from_the_learned_potential": {"cubic_cell_side_angstrom": 13.427, "positions_angstrom": {"S": [[13.008, 10.361, 6.617], [11.223, 3.716, 0.056], [9.723, 10.312, 5.733], [9.089, 10.3, 1.815], [8.059, 12.297, 9.593], [2.876, 4.895, 7.28], [6.156, 4.321, 6.166], [4.786, 2.547, 11.501], [11.787, 9.52, 0.205], [11.938, 11.877, 2.995], [10.333, 1.652, 2.83], [8.099, 4.069, 11.552], [3.395, 1.704, 3.832], [5.324, 12.526, 3.998], [4.466, 0.314, 0.739], [1.434, 0.775, 11.812], [9.261, 4.317, 4.697], [4.802, 0.982, 6.975], [9.447, 1.33, 6.396], [12.27, 3.419, 5.886], [2.337, 12.469, 5.94], [0.03, 1.388, 1.84], [7.142, 2.145, 8.961], [4.792, 7.49, 6.906], [10.951, 12.939, 0.116]], "Sb": [[13.038, 1.118, 6.26], [7.886, 6.076, 5.715], [9.319, 2.612, 9.989], [8.672, 5.777, 1.813], [2.081, 4.57, 10.604], [3.193, 5.946, 0.4], [12.835, 5.448, 12.877], [3.369, 12.829, 8.181], [12.045, 3.326, 2.359], [7.354, 11.728, 11.895], [2.264, 9.591, 0.695], [4.66, 9.626, 9.969], [3.924, 9.982, 3.872], [13.044, 1.34, 10.217]], "Se": [[7.035, 7.021, 3.429], [7.744, 9.948, 6.705], [4.816, 11.781, 11.421], [12.919, 4.787, 10.352], [2.558, 6.965, 11.537], [1.783, 10.939, 2.854], [10.987, 0.371, 7.701], [4.712, 9.186, 1.535], [1.466, 12.09, 11.176], [6.891, 2.051, 2.818], [1.415, 7.313, 1.682], [4.823, 10.725, 7.671], [7.163, 8.829, 10.213], [6.039, 3.515, 1.197], [10.799, 7.026, 2.643], [8.721, 7.405, 13.199], [1.155, 1.931, 8.238], [1.598, 3.885, 13.255], [13.063, 12.229, 9.642], [1.547, 7.539, 5.126], [5.663, 5.511, 9.655], [10.492, 9.847, 9.244], [9.907, 4.523, 8.266], [1.532, 8.047, 8.606], [7.786, 0.784, 12.749], [11.642, 7.295, 6.874]], "Si": [[4.998, 0.802, 2.734], [3.925, 0.214, 5.229], [11.682, 0.266, 1.97], [10.162, 3.327, 6.354], [0.24, 8.357, 6.779], [10.938, 11.16, 1.254], [5.773, 1.74, 13.21], [6.372, 3.483, 10.415], [11.109, 9.516, 7.094], [2.72, 7.016, 6.991], [4.949, 5.419, 7.49], [10.111, 8.556, 1.115], [8.301, 10.306, 8.9]]}}, "structure_relaxed_by_dft": {"cubic_cell_side_angstrom": 13.427, "positions_angstrom": {"S": [[12.393, 10.239, 6.41], [11.399, 3.746, 0.238], [9.032, 9.131, 6.569], [9.325, 9.935, 2.331], [9.265, 12.406, 10.583], [2.411, 4.979, 6.531], [5.806, 4.01, 5.995], [4.457, 2.7, 11.748], [12.134, 9.42, 0.776], [12.154, 11.922, 3.34], [10.724, 1.741, 3.136], [7.515, 4.551, 11.257], [3.127, 1.439, 3.675], [5.337, 12.511, 4.108], [4.672, 0.22, 0.74], [1.898, 0.285, 11.948], [9.143, 4.174, 4.734], [4.024, 0.819, 7.01], [9.333, 1.646, 7.119], [12.142, 3.661, 6.184], [2.175, 11.895, 5.572], [0.182, 1.193, 1.547], [6.589, 2.228, 8.991], [4.708, 7.272, 6.514], [10.719, 12.72, 0.545]], "Sb": [[13.28, 1.612, 6.946], [7.513, 5.81, 5.526], [8.816, 2.914, 9.7], [9.013, 5.408, 1.828], [0.802, 5.153, 9.887], [3.604, 6.609, 12.789], [12.569, 5.815, 13.028], [3.097, 12.112, 7.86], [12.514, 3.238, 2.375], [7.437, 12.169, 12.258], [2.924, 10.428, 12.916], [5.16, 10.027, 9.926], [4.167, 8.427, 2.492], [13.246, 0.825, 10.824]], "Se": [[7.065, 6.641, 3.09], [8.756, 11.207, 7.339], [5.472, 12.504, 10.64], [11.777, 5.603, 10.577], [1.751, 8.268, 11.996], [2.41, 10.269, 1.987], [11.377, 0.308, 8.002], [5.35, 8.539, 0.195], [0.771, 11.985, 12.838], [6.737, 2.105, 3.019], [2.832, 6.278, 1.796], [5.179, 10.62, 7.418], [7.542, 9.092, 10.336], [5.843, 3.57, 1.393], [10.987, 6.705, 2.993], [9.341, 7.162, 13.292], [1.09, 2.55, 9.197], [1.402, 4.527, 12.34], [13.364, 12.496, 8.965], [1.327, 7.852, 4.647], [4.408, 5.166, 9.406], [10.966, 9.351, 9.664], [9.285, 4.999, 8.165], [1.693, 8.371, 8.091], [7.822, 1.28, 12.696], [11.875, 6.932, 6.966]], "Si": [[4.953, 0.723, 2.815], [3.63, 13.381, 5.117], [11.829, 0.226, 2.138], [10.033, 3.535, 6.583], [0.083, 8.446, 6.466], [11.074, 11.001, 1.751], [5.718, 1.895, 13.283], [5.856, 3.624, 10.377], [10.968, 8.965, 7.421], [2.589, 7.109, 6.402], [4.486, 5.191, 7.095], [10.447, 8.309, 1.485], [9.057, 10.592, 9.527]]}}, "notes_on_the_results": {"why_null": "Values of r2scan_gap_ev and hse06_gap_ev that aren't known to be sound are left out."}, "run_times": ["the first learned potential's quench at 0.5 K/ps in LAMMPS, 4 melts to a run, 4 runs (399 to 401 atoms): 5,213 to 8,004 s each on 4 vCPUs (AMD EPYC).", "the second learned potential's quench at 0.5 K/ps in LAMMPS, 16 melts to a run: 7,479 s on 16 vCPUs (AMD EPYC).", "the second learned potential's quench of small cells in LAMMPS, 6 cells to a run: 116 s on 8 vCPUs (AMD EPYC).", "r²SCAN-D3 relaxation of the atoms in the DFT code, 6 cells to a run: 1,252 s on 16 vCPUs (Intel Xeon).", "HSE06 single point, 6 cells to a run: 155 s on 16 vCPUs (Intel Xeon).", "r²SCAN-D3 single point, 6 cells to a run: 57 s on 16 vCPUs (Intel Xeon)."]}